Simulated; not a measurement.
{"title": "Diffusion of Cd through C49 TiSi₂, as an interstitial", "series": ["Cd in silicides, between the sites", "Guests in C49 TiSi₂, between the sites"], "method": "Plane-wave PAW DFT in our DFT code, in a neutral periodic cell of the ideal crystal, of fixed size, at 0 K, with no zero-point energy or spin–orbit coupling. The learned potential PET-OMat-S 1.0 proposed starting structures, and gives none of the values. r²SCAN relaxed them with quicker settings: a 2×2×2 k-mesh, a smearing of 0.2 eV, coarser grids, larger cores for a host's late metals, and plane waves that fade out around 390 eV. r²SCAN's energies are single points at those structures, on a 5×5×5 mesh (interpolated from a coarser one) with that cutoff at 390 eV and a search for lower electronic and magnetic states, and are extrapolated from a smearing of 0.1 eV to none. PBEsol, RPBE and optB86b-vdW gave single points on the coarse mesh, with spin only where r²SCAN has moments and with those structures stretched to each one's own lattice, and take r²SCAN's correction for the mesh.", "search": "The potential found 22 forms and tried 120 paths between them. r²SCAN then made 23 relaxations, screened the saddles that could matter by single points, and made 13 climbing-image elastic bands, from bent starts. No saddle's vibrations were calculated. The search lets the guest push out a host atom that stays near, but adds no other defect to the ideal crystal. This is diffusion through the perfect lattice, while in a real film grain boundaries are often much faster.", "definitions": "The migration barrier is the highest saddle of the lowest path found on which the guest can travel without end, over the defect's lowest form. The highest saddle over the guest's own element is the solution energy plus the barrier. The guest comes from hexagonal close-packed Cd. A relaxation volume is by how much the defect would swell the crystal at a fixed shape (which the bulk modulus also assumes), and directions are on the conventional cell's three axes.", "known_errors": "Interstitials' barriers in compounds haven't been checked against measurements. In tests, a final mesh 1.6 times as dense moved 9 barriers by 0.01 eV on average (0.4% of their size, and 0.03 eV at most), and 21 vacancies' formation energies by 0.03 eV on average (1.4% of their size, and 0.13 eV at most). Cells of twice the size moved 14 barriers by 0.09 eV on average (3.0% of their size, and 0.39 eV at most), and 12 vacancies' formation energies by 0.07 eV on average (2.3% of their size, and 0.29 eV at most). VASP in our DFT code's place moved 7 barriers by 0.01 eV on average (0.3% of their size, and 0.02 eV at most), and 4 vacancies' formation energies by 0.01 eV on average (0.3% of their size, and 0.02 eV at most). The search can miss a lower path or form. Of 53 routes that a test searched again, twice as hard and with other potentials, 4 ended with a saddle or a resting form over 0.1 eV lower, and 2 with one that much higher, by up to 23% of the barrier. ", "host": {"name": "C49 TiSi₂", "structure": "ZrSi₂ type (C49)", "space_group": "Cmcm (63)", "r²SCAN lattice constants, Å": [3.527, 13.514, 3.565], "r²SCAN bulk modulus, GPa": 139, "supercell": "120 sites, at least 13.2 Å from their images", "formation energy, eV per atom": {"r²SCAN": -0.55, "PBEsol": -0.67, "RPBE": -0.52, "optB86b-vdW": -0.57}, "r²SCAN mean Bader charges, e": {"Ti": 1.25, "Si": -0.62}, "r²SCAN chemical potentials, in eV from the pure elements'": {"Ti-rich (where Si vacancies cost nothing)": {"Ti": -0.25, "Si": -0.71}, "Si-rich": {"Ti": -1.66, "Si": 0.0}}}, "values": {"migration barrier, eV": {"r²SCAN": 1.37, "PBEsol": 1.34, "RPBE": 1.31, "optB86b-vdW": 1.31}, "solution energy, eV": {"r²SCAN": 5.69, "PBEsol": 5.66, "RPBE": 5.47, "optB86b-vdW": 5.54}, "highest saddle over the guest's own element, eV": {"r²SCAN": 7.07, "PBEsol": 7.0, "RPBE": 6.79, "optB86b-vdW": 6.85}, "directions": "That barrier is for travel along [1 0 0] or any equivalent.", "migration barrier within the (0 1 0) plane or any equivalent, eV": {"r²SCAN": 1.53, "PBEsol": 1.51, "RPBE": 1.43, "optB86b-vdW": 1.45}, "migration barrier in all three dimensions (an upper bound), eV": {"r²SCAN": 1.84, "PBEsol": 1.89, "RPBE": 1.74, "optB86b-vdW": 1.8}, "with the guest never resting on a host atom's site": {"lowest such form over the lowest of all, eV": {"r²SCAN": 1.03, "PBEsol": 0.94, "RPBE": 0.98, "optB86b-vdW": 0.91}, "migration barrier from that form, eV": {"r²SCAN": 1.68, "PBEsol": 1.71, "RPBE": 1.45, "optB86b-vdW": 1.5}}, "agreement": "r²SCAN, PBEsol, RPBE and optB86b-vdW put the migration barrier from 1.31 to 1.37 eV, a spread of 4% of r²SCAN's value."}, "rates": {"about": "Each is log₁₀ of a rate in s⁻¹, as ν exp(−E/kT) with that functional's energy. ν is 3.8 THz, the frequency in a sine-shaped well of the limiting hop's r²SCAN height, length and mass. That leaves out the entropy and the number of equivalent hops, which can add two or more decades, and an error of 0.1 eV is 0.75 decades at 400 °C.", "one interstitial's passages over the highest saddle": {"100 °C": {"r²SCAN": -6.0, "PBEsol": -5.5, "RPBE": -5.2, "optB86b-vdW": -5.1}, "400 °C": {"r²SCAN": 2.3, "PBEsol": 2.5, "RPBE": 2.7, "optB86b-vdW": 2.8}, "800 °C": {"r²SCAN": 6.1, "PBEsol": 6.3, "RPBE": 6.4, "optB86b-vdW": 6.4}}}, "the lowest form, in r²SCAN": {"form": "The guest is on a site of Si, 0.04 Å from its centre. An atom of Si (4.1 Å from the guest) lies off the sites, 2.21 Å from an atom of Si.", "guest's nearest atoms' distances, Å": {"Si": [2.5, 2.55, 2.58, 2.6, 3.04, 3.12, 3.13, 3.14], "Ti": [2.75, 2.76, 2.8, 2.81]}, "guest's moment, μB": 0.0, "relaxation volume, Å³": 28.3, "atoms around the guest (x y z from it, Å)": "Si -1.93 0.17 -1.58; Si 1.79 0.02 1.82; Si 1.84 0.05 -1.80; Si -1.85 0.02 1.83; Ti -0.05 -2.04 1.85; Ti 1.82 2.07 -0.01; Ti -0.09 -2.02 -1.94; Ti -1.88 2.10 0.02; Si 1.67 -2.53 -0.03; Si -0.02 2.58 1.76; Si -1.77 -2.58 -0.03; Si -0.03 2.59 -1.78"}, "the highest saddle, in r²SCAN": {"on a hop in which": "the guest moves 1.73 Å and an atom of Si moves 1.7 Å", "guest's nearest atoms' distances, Å": {"Si": [2.33, 2.33, 2.41, 2.42, 2.51], "Ti": [2.72, 2.75, 2.75]}, "guest's Bader charge, e": -0.66, "guest's Bader volume, Å³": 17.0, "guest's moment, μB": 0.0, "relaxation volume, Å³": 34.0, "atoms around the guest (x y z from it, Å)": "Si 0.49 -0.69 -2.17; Si 0.49 -0.69 2.17; Si -2.41 -0.07 0.00; Si 0.45 2.37 0.00; Si 2.42 -0.64 0.00; Ti 0.51 -2.68 0.00; Ti -1.38 1.46 -1.88; Ti -1.38 1.46 1.88; Ti 2.19 1.39 -1.80; Ti 2.19 1.39 1.80"}, "path": {"about": "Energies here are r²SCAN's with the quicker settings, over form A, which is the lowest with the final ones. These hops can be repeated without end, and each round advances the guest by 3.53 Å along [1 0 0] on average.", "forms": {"A": {"energy, eV": 0.0, "form": "The guest is on a site of Si, 0.04 Å from its centre. An atom of Si (4.1 Å from the guest) lies off the sites, 2.21 Å from an atom of Si."}, "B": {"energy, eV": 0.09, "form": "The guest is on a site of Si, 0.29 Å from its centre. An atom of Si (2.4 Å from the guest) lies off the sites, 2.19 Å from an atom of Si."}, "C": {"energy, eV": 0.13, "form": "The guest is on a site of Si, 0.3 Å from its centre. An atom of Si (2.3 Å from the guest) lies off the sites, 2.19 Å from an atom of Si."}, "D": {"energy, eV": 1.06, "form": "The guest lies off the sites, 1.83 Å from the nearest."}}, "hops": [{"from": "B", "to": "A", "in which": "an atom of Si moves 1.91 Å and an atom of Si moves 1.88 Å", "top, eV": 1.27}, {"from": "A", "to": "C", "in which": "an atom of Si moves 1.87 Å and an atom of Si moves 1.79 Å", "top, eV": 1.17}, {"from": "C", "to": "D", "in which": "the guest moves 1.73 Å and an atom of Si moves 1.7 Å", "top, eV": 1.39}, {"from": "D", "to": "C", "in which": "the guest moves 1.73 Å and an atom of Si moves 1.7 Å", "top, eV": 1.39}, {"from": "C", "to": "A", "in which": "an atom of Si moves 1.87 Å and an atom of Si moves 1.79 Å", "top, eV": 1.17}, {"from": "A", "to": "B", "in which": "an atom of Si moves 1.91 Å and an atom of Si moves 1.88 Å", "top, eV": 1.27}]}, "run_times": ["r²SCAN relaxation of the perfect supercell, in our DFT code (120 atoms): 64 s on 16 vCPUs (AMD EPYC).", "r²SCAN single points at the full cutoff, on the fine mesh with a search for lower electronic states, and on the coarse mesh, in our DFT code, 11 runs (120 to 121 atoms): 25 to 45 s each on one H100.", "single points in PBEsol, RPBE, optB86b-vdW, in our DFT code, 2 runs (120 to 121 atoms): 12 to 49 s each on one H100.", "relaxations of a reference crystal or molecule in each functional, in our DFT code, 8 runs (2 to 8 atoms): 5 to 69 s each on 8 vCPUs (AMD EPYC, AMD EPYC 9755, Intel Xeon 6975P-C).", "a search for forms and paths with the learned potential PET-OMat-S 1.0, which only proposes structures, 2 runs (121 atoms): 1,059 to 1,111 s each on 8 vCPUs (Intel Xeon).", "a stretch of the search for the lowest path, which is many r²SCAN relaxations and elastic bands, in our DFT code (121 atoms): 329 s on one H100."]}